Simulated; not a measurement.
{"material": "Amm2 BaTiO₃(100) on Pm-3m CsPbCl₃(100)", "family": "junctions of semiconductors and insulators", "design": {"substrate": "CsPbCl3", "film": "BaTiO3 Amm2", "fit": 1}, "method": "One abrupt interface between two stoichiometric slabs in vacuum, at 0 K, with the film strained to the substrate. Indices are on the axes of each space group's standard setting. Each crystal was relaxed beforehand in r²SCAN+rVV10 in VASP. The learned potential PET-MAD ranked its faces and endings, and with D3 chose the arrangement, and but for magnetic metals and some other magnets set the film's thinning and inner displacements and each slab's far face, which DFT holds as they are. r²SCAN+rVV10 in our DFT code (PAW, 480 eV, dipole correction) relaxed up to 6 Å on each side of the interface, and the same atoms of each slab alone, for up to three pairs of endings. The values are those of the pair with the highest work of separation less the cost of its two cuts, which is the potential's less what the bare slabs gain in DFT. Band edges are those of the unstrained bulk crystals in HSE06, plus any spin–orbit shift, lined up by the atoms' potentials in each slab's middle, and followed to the interface along any field there. The spin–orbit shifts of CsPbCl₃ are HSE06's own, on that build. They're how far the whole zone's edges move, against the mean potential, when the coupling is turned on. The spin–orbit shifts of BaTiO₃ are from r²SCAN in VASP.", "check_against_measurements": {"summary": "The valence offsets were compared with published measurements on 103 pairs, whatever face was measured, and the conduction offsets on 40, many of them derived from measured gaps. They were 0.91 and 0.93 eV off (root mean square). Half of the valence offsets were within 0.38 eV, but 19 missed by over 1 eV, and the worst by 3.9 eV. Sorted afterwards, those with a face that is said to be made neutral by a partly filled plane, or with a warning of a field, did no better than predicting no change, and those with a gap of over 6 eV were about 1.2 eV off. The work and the dipole are unchecked. About a fifth of the library was added after this comparison: most of its magnets, ordered alloys and semimetals, every crystal of over 24 atoms, and those with Pr, Nd or a noble gas.", "properties": {"valence offset": {"bar": "missed, with a mean error in a change of 0.92 eV, against a bar of 0.35 and 1.76 for predicting no change", "least_change_taken_as_resolved": "0.95 eV"}, "conduction offset": {"bar": "missed, with a mean error in a change of 0.70 eV, against a bar of 0.35 and 1.42 for predicting no change", "least_change_taken_as_resolved": "0.95 eV"}}}, "warnings": ["Nothing tests how far the two crystals would react in time, or whether this interface could be grown. Other faces, endings or oxygen contents can give very different values."], "caution": "Some of these results are doubtful; see the notes after them.", "substrate": {"formula": "CsPbCl3", "space_group": "Pm-3m", "lattice_lengths_A": [5.625, 5.625, 5.625], "face": "(100)", "cells_in_the_ending": 1, "outer_planes_before_relaxing": "PbCl₂, CsCl at 2.8 Å", "on_the_relaxed_bare_face": "each element's outermost atom lies at a depth of 0.0 Å for Pb, 0.4 Å for Cl and 2.7 Å for Cs", "hse06_gap_eV": 1.34, "r2scan_rvv10_gap_without_spin_orbit_coupling_eV": 2.31, "spin_orbit_coupling_included": true, "bare_ionisation_energy_eV": 4.91, "bare_electron_affinity_eV": 3.57}, "film": {"formula": "BaTiO3", "space_group": "Amm2", "lattice_lengths_A": [3.972, 5.668, 5.683], "face": "(100)", "cells_in_the_ending": 1, "outer_planes_before_relaxing": "TiO₂, BaO at 2.0 Å", "on_the_relaxed_bare_face": "each element's outermost atom lies at a depth of 0.0 Å for O, 0.1 Å for Ti and 1.9 Å for Ba", "note": "The lattice lengths are the unstrained crystal's, and the bare levels the strained film's.", "hse06_gap_eV": 3.52, "r2scan_rvv10_gap_without_spin_orbit_coupling_eV": 2.44, "spin_orbit_coupling_included": true, "bare_ionisation_energy_eV": 7.54, "bare_electron_affinity_eV": 4.02}, "fit": "2 cells of BaTiO₃(100) on 1 of CsPbCl₃(100), with [001] along [010], in 31.6 Å² and 70 atoms; the film is strained by −0.8% and −1.0% in the plane and +0.9% along its normal", "values": {"valence_offset_eV": -2.74, "conduction_offset_eV": -0.57, "work_of_separation_J_per_m2": 1.12, "shortest_distance_across_A": 2.56, "interface_dipole_eV": -0.11, "alignment": "staggered (type II), with the lower conduction edge in BaTiO₃ and the higher valence edge in CsPbCl₃"}, "standard_errors": {}, "definitions": {"valence_offset_eV": "The film's valence edge less the substrate's.", "conduction_offset_eV": "The film's conduction edge less the substrate's.", "work_of_separation_J_per_m2": "The energy to part the interface into two relaxed slabs, with the film still strained.", "shortest_distance_across_A": "The shortest distance between an atom of the substrate and one of the film.", "interface_dipole_eV": "How far joining raises the film's levels against the substrate's, from where a common vacuum level puts them."}, "search": ["the learned potential PET-MAD, with D3's dispersion, relaxed 32 placings of 4 pairs of endings, and has a work of separation of 1.14 J/m² for this one", "CsPbCl₃ ends, before relaxing and in one cell of its face, in PbCl₂, CsCl at 2.8 Å", "BaTiO₃ ends, before relaxing and in one cell of its face, in TiO₂, BaO at 2.0 Å"], "other_endings": ["in the same DFT with BaTiO₃ ending in BaO, TiO₂ at 2.0 Å, which ranks 0.45 J/m² behind: valence offset −1.68 eV, conduction offset +0.49 eV, dipole −2.68 eV and work of separation 0.66 J/m², with a bare ionisation energy of 3.90 eV for BaTiO₃ and O–Pb nearest across (its joined cell's furthest atom, of Cl, moved 0.39 Å; less sure, for a field in a slab)", "in the same DFT with CsPbCl₃ ending in CsCl, PbCl₂ at 2.8 Å, which ranks 0.65 J/m² behind: valence offset −1.62 eV, conduction offset +0.55 eV, dipole +1.35 eV and work of separation 0.47 J/m², with a bare ionisation energy of 4.56 eV for CsPbCl₃ and Ti–Cl nearest across (its joined cell's furthest atom, of Cl, moved 0.78 Å; less sure, for a field in a slab)"], "bonding": "shortest distance across 2.56 Å (Ti–Cl, the film's atom first); contacts within 1.17 times their covalent radii and 0.7 Å of both atoms' shortest: Ti–Cl 6.3 per nm² at 2.56–2.57 Å", "structure": {"cell_A": [[5.625, 0.0, 0.0], [0.0, 5.625, 0.0], [0.0, 0.0, 53.76]], "symbols": "Cs Cl Pb Cl Cl Cs Cl Pb Cl Cl Cs Cl Pb Cl Cl Cs Cl Pb Cl Cl Ba O Ti O O Ba O Ti O O Ba O Ti O O Ba O Ti O O Ba O Ti O O Ba O Ti O O Ba O Ti O O Ba O Ti O O Ba O Ti O O Ba O Ti O O", "substrate_atoms": 20, "positions_from_the_learned_potential_A": [[5.62, 5.62, 7.56], [2.78, 2.8, 7.02], [2.8, 2.81, 9.79], [5.62, 2.8, 9.93], [2.79, 0.0, 9.92], [0.0, 0.0, 12.71], [2.81, 2.81, 12.71], [2.81, 2.81, 15.53], [0.0, 2.81, 15.53], [2.81, 0.0, 15.53], [0.0, 0.0, 18.34], [2.81, 2.81, 18.34], [2.81, 2.81, 21.15], [0.0, 2.81, 21.15], [2.81, 0.0, 21.15], [5.6, 0.02, 23.91], [2.85, 2.81, 23.94], [2.88, 2.82, 26.88], [0.02, 2.81, 26.29], [2.74, 0.01, 26.3], [0.07, 0.0, 46.7], [2.84, 0.0, 46.74], [2.9, 0.0, 44.84], [4.25, 1.4, 44.83], [4.25, 4.23, 44.83], [0.08, 0.0, 42.78], [2.84, 0.0, 42.79], [2.97, 0.01, 40.8], [4.22, 1.37, 40.8], [4.2, 4.23, 40.8], [0.09, 0.01, 38.8], [2.83, 0.0, 38.8], [2.97, 0.01, 36.8], [4.22, 1.37, 36.8], [4.2, 4.23, 36.8], [0.09, 0.01, 34.79], [2.83, 0.0, 34.79], [2.96, 0.0, 32.83], [4.21, 1.39, 32.8], [4.21, 4.25, 32.8], [0.08, 0.0, 30.75], [2.84, 0.0, 30.8], [2.97, 0.01, 28.88], [4.16, 1.41, 28.8], [4.15, 4.22, 28.8], [2.88, 2.81, 46.7], [0.03, 2.81, 46.74], [0.09, 2.81, 44.84], [1.44, 4.21, 44.83], [1.43, 1.42, 44.83], [2.89, 2.82, 42.78], [0.02, 2.82, 42.79], [0.16, 2.83, 40.8], [1.41, 4.19, 40.8], [1.39, 1.42, 40.8], [2.9, 2.82, 38.8], [0.02, 2.82, 38.8], [0.16, 2.83, 36.8], [1.41, 4.19, 36.8], [1.39, 1.42, 36.8], [2.9, 2.82, 34.79], [0.02, 2.82, 34.79], [0.15, 2.81, 32.83], [1.4, 4.2, 32.8], [1.4, 1.43, 32.8], [2.89, 2.82, 30.8], [0.0, 2.82, 30.8], [0.17, 2.82, 28.88], [1.39, 4.18, 28.83], [1.39, 1.46, 28.83]], "relaxed_positions_A": [[5.62, 5.62, 7.56], [2.78, 2.8, 7.02], [2.8, 2.81, 9.79], [5.62, 2.8, 9.93], [2.79, 0.0, 9.92], [0.0, 0.0, 12.71], [2.81, 2.81, 12.71], [2.81, 2.81, 15.53], [0.0, 2.81, 15.53], [2.81, 0.0, 15.53], [0.0, 0.0, 18.34], [2.81, 2.81, 18.34], [2.81, 2.81, 21.15], [0.0, 2.81, 21.15], [2.81, 0.0, 21.15], [5.6, 0.01, 23.79], [2.86, 2.81, 23.96], [2.88, 2.82, 26.84], [0.02, 2.82, 26.3], [2.73, 0.0, 26.31], [0.06, 0.0, 46.69], [2.84, 0.0, 46.73], [2.9, 0.0, 44.83], [4.24, 1.4, 44.82], [4.24, 4.23, 44.82], [0.07, 0.0, 42.77], [2.83, 0.0, 42.78], [2.97, 0.01, 40.79], [4.21, 1.37, 40.79], [4.2, 4.23, 40.79], [0.08, 0.01, 38.79], [2.82, 0.0, 38.79], [2.97, 0.01, 36.79], [4.21, 1.37, 36.79], [4.2, 4.23, 36.79], [0.08, 0.01, 34.79], [2.82, 0.0, 34.79], [2.96, 0.0, 32.8], [4.21, 1.39, 32.8], [4.21, 4.24, 32.8], [0.08, 0.0, 30.73], [2.83, 0.0, 30.79], [2.97, 0.0, 28.86], [4.16, 1.41, 28.8], [4.16, 4.22, 28.8], [2.87, 2.81, 46.69], [0.02, 2.81, 46.73], [0.08, 2.81, 44.83], [1.43, 4.21, 44.82], [1.43, 1.42, 44.82], [2.88, 2.82, 42.77], [0.02, 2.82, 42.78], [0.15, 2.83, 40.79], [1.4, 4.19, 40.79], [1.38, 1.42, 40.79], [2.89, 2.82, 38.79], [0.01, 2.82, 38.79], [0.15, 2.83, 36.79], [1.4, 4.19, 36.79], [1.38, 1.42, 36.79], [2.89, 2.82, 34.79], [0.01, 2.82, 34.79], [0.14, 2.82, 32.8], [1.4, 4.2, 32.79], [1.4, 1.43, 32.79], [2.89, 2.82, 30.78], [-0.0, 2.82, 30.79], [0.17, 2.82, 28.86], [1.39, 4.17, 28.82], [1.39, 1.46, 28.82]], "largest_force_eV_per_A": 0.008}, "notes_on_the_results": {"warnings": ["The slab of CsPbCl₃ carries a field, by which its levels are put 0.13 eV higher at the interface than in its middle. The values are less sure for that.", "The comparison with measurements had no search of the whole zone, and took every spin–orbit shift from r²SCAN, so it doesn't test how the edges of CsPbCl₃ are found here."]}, "run_times": ["structure search with the learned potential PET-MAD and D3 (70 atoms): 254 s on 16 vCPUs (AMD EPYC).", "r²SCAN+rVV10 potentials and edges of a bulk crystal in our DFT code, 2 runs (5 atoms): 5 to 17 s each on 16 vCPUs (AMD EPYC, Intel Xeon).", "HSE06 band edges of a bulk crystal in our DFT code, 2 runs (5 atoms): 9 to 19 s each on 16 vCPUs (AMD EPYC, Intel Xeon).", "r²SCAN+rVV10 relaxation of a slab in our DFT code, 7 runs (20 to 70 atoms): 32 to 424 s each on 16 vCPUs (AMD EPYC, Intel Xeon).", "r²SCAN+rVV10 single point of a slab in our DFT code, 7 runs (20 to 70 atoms): 8 to 137 s each on 16 vCPUs (AMD EPYC, Intel Xeon).", "HSE06 band edges of CsPbCl₃, at listed points and over the zone, in our DFT code (5 atoms): 10 s on 16 vCPUs (AMD EPYC).", "HSE06 band edges of CsPbCl₃ over the zone, without and with spin–orbit coupling, each started from r²SCAN, in our DFT code (5 atoms): 109 s on 16 vCPUs (Intel Xeon).", "HSE06 band edges of BaTiO₃, at listed points and over the zone, in our DFT code (5 atoms): 12 s on 16 vCPUs (Intel Xeon)."]}